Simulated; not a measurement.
{"series": "On CuBr(110), one Cu atom takes one PMe₃ after another", "what_changes": "their number", "about": "These values are gathered from the members' own records, and the series may have further members that aren't given here. A pair of members is compared in the methods that have both. The methods disagree on it if two put it in opposite orders, each by more than any stated margin, and it's otherwise too close to tell if one is within that margin. Signs are counted likewise. A percentage is null where the mean size is within the margin. Agreement between methods doesn't show that they're right.", "quantities": [{"quantity": "the energy to take up the last ligand, in eV"}, {"quantity": "the energy for the atom to leave with its ligands, in eV"}, {"quantity": "the energy of the whole removal from this site, in eV"}, {"quantity": "the energy of the whole removal from the bulk crystal, in eV", "methods_and_checks": ["A model of a step in thermal atomic layer etching. Materials and reagents are varied systematically, so this pair needn't be a known or workable etch. Each value is the energy of its equation's right side less the left, so a large positive one is a very unfavourable step. What isn't in square brackets is a gas. Each gas is the one written molecule, though some would condense or form dimers, as those of Al and Ga do strongly. Plane-wave PAW DFT, with no zero-point terms. Learned potentials proposed the structures, r²SCAN+rVV10 converged them, and any other method is a single point on those. RPBE has no dispersion term, so can put a state that dispersion binds, as it does a large adsorbed molecule, far too high. This sort of step hasn't been checked against measurements on surfaces. With two or more ligands on the atom, one search alone can miss a far lower form. "], "agreement": {"margin": 0.03, "all methods but RPBE": {"on_each_pair's_order": {"agree": 1, "disagree": 0}}, "all methods": {"on_each_pair's_order": {"agree": 1, "disagree": 0}}, "HSE06-D3(BJ) against r²SCAN+rVV10": {"on_each_pair's_order": {"agree": 1, "disagree": 0}, "mean_difference": 0.365, "mean_absolute_difference_as_percent_of_the_mean_size": 72.3}, "rev-vdW-DF2 against r²SCAN+rVV10": {"on_each_pair's_order": {"agree": 1, "disagree": 0}, "mean_difference": -0.035, "mean_absolute_difference_as_percent_of_the_mean_size": 20.8}, "ωB97M-V against r²SCAN+rVV10": {"on_each_pair's_order": {"agree": 1, "disagree": 0}, "mean_difference": 0.265, "mean_absolute_difference_as_percent_of_the_mean_size": 52.5}, "RPBE against r²SCAN+rVV10": {"on_each_pair's_order": {"agree": 1, "disagree": 0}, "mean_difference": -0.46, "mean_absolute_difference_as_percent_of_the_mean_size": 91.1}}}]}